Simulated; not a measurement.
{"material": "amorphous Ge₃₆As₁₄Se₅₀", "family": "chalcogenide glasses", "design": {"Ge": 36, "As": 14, "Sb": 0, "Si": 0, "Ga": 0, "chalcogens": {"Se": 100}}, "nominal_atomic_percent": {"Ge": 36, "As": 14, "Se": 50.0}, "method": "One small cell of this glass, which a learned potential quenched from the melt. r²SCAN-D3 in the DFT code relaxed the atoms without spin, in a cell whose volume the potential had set, and HSE06 was run on the result. A gap lies between a cell's highest filled and lowest empty levels at Γ. The gap without tail states leaves about four orbitals per hundred atoms out of each band. The formation energy is from the elements' crystals, with no correction. The quench is many orders of magnitude faster than any real melt's, and the glass has no hydrogen or pores, so a deposited film may be denser or lighter. This composition may crystallise or unmix when it is really melted. In tests r²SCAN-D3 lowered the potential's resting cells by 20 to 75 meV/atom, so the potential's structures are approximate.", "check_against_measurements": "None of these values has been checked against measurements.", "atoms_in_the_cell": {"As": 12, "Ge": 29, "Se": 41}, "shows_crystalline_order": false, "formation_energy_ev_per_atom": -0.104, "r2scan_gap_ev": 0.697, "r2scan_gap_without_tail_states_ev": 1.363, "hse06_gap_ev": 1.059, "hse06_gap_without_tail_states_ev": 1.769, "relaxation": {"converged": true, "steps": 10, "energy_change_ev": -1.557, "largest_force_left_ev_per_angstrom": 0.051}, "structure_from_the_learned_potential": {"cubic_cell_side_angstrom": 13.23, "positions_angstrom": {"As": [[6.826, 1.294, 11.615], [9.453, 0.301, 6.555], [5.351, 11.387, 11.471], [0.124, 3.879, 0.028], [6.513, 2.07, 0.747], [7.669, 12.213, 11.927], [9.139, 2.661, 5.942], [4.504, 0.46, 11.826], [12.802, 0.283, 11.952], [9.77, 10.757, 2.397], [3.633, 7.798, 4.178], [8.464, 1.122, 2.045]], "Ge": [[8.768, 12.066, 9.694], [1.986, 4.849, 11.877], [4.013, 7.163, 8.132], [9.651, 5.848, 6.151], [4.489, 6.952, 10.552], [4.206, 4.979, 6.857], [0.792, 12.761, 7.479], [5.954, 7.338, 5.134], [2.637, 9.339, 5.814], [12.26, 4.102, 11.007], [6.451, 8.442, 0.183], [10.603, 9.885, 7.121], [4.064, 11.359, 5.971], [8.79, 8.984, 0.905], [12.5, 1.666, 4.941], [7.584, 2.26, 4.087], [5.056, 4.12, 4.596], [3.615, 0.266, 9.07], [7.926, 5.282, 1.142], [10.983, 1.065, 8.373], [10.844, 11.447, 0.278], [5.249, 4.613, 10.625], [11.016, 6.703, 8.959], [4.847, 9.64, 3.101], [6.469, 11.245, 7.109], [8.242, 3.957, 8.979], [1.54, 4.387, 4.189], [12.87, 7.274, 5.671], [12.513, 11.303, 6.105]], "Se": [[10.418, 2.738, 10.052], [10.539, 0.502, 12.955], [10.801, 3.176, 4.286], [11.178, 12.198, 9.506], [7.791, 12.126, 2.588], [7.306, 4.65, 3.685], [13.181, 11.485, 13.226], [7.656, 0.453, 8.221], [8.683, 6.545, 8.411], [10.44, 8.141, 5.318], [5.015, 3.407, 8.533], [4.876, 11.268, 9.041], [11.666, 12.741, 4.365], [4.754, 0.474, 1.03], [11.22, 6.213, 11.255], [0.596, 9.895, 4.628], [13.056, 1.844, 7.393], [2.889, 0.211, 6.439], [7.529, 4.538, 11.254], [5.74, 8.568, 7.253], [13.115, 5.966, 3.557], [6.39, 8.34, 11.031], [11.88, 5.236, 7.287], [3.499, 4.649, 2.842], [5.358, 1.74, 4.716], [3.959, 3.58, 12.33], [9.707, 6.939, 1.674], [2.579, 7.159, 11.969], [1.511, 12.342, 9.687], [4.214, 11.827, 3.649], [1.98, 8.333, 7.882], [7.056, 9.162, 3.834], [1.086, 2.129, 3.545], [1.917, 4.38, 6.545], [1.049, 4.321, 9.73], [9.97, 9.695, 12.124], [1.107, 1.701, 13.196], [4.583, 9.807, 0.775], [5.752, 6.419, 1.139], [11.986, 8.825, 8.784], [8.395, 10.007, 8.551]]}}, "structure_relaxed_by_dft": {"cubic_cell_side_angstrom": 13.23, "positions_angstrom": {"As": [[6.972, 1.268, 11.6], [9.461, 0.194, 6.623], [5.355, 11.383, 11.459], [13.227, 3.988, 0.006], [6.653, 2.168, 0.681], [7.694, 12.157, 12.009], [9.096, 2.568, 5.982], [4.602, 0.504, 11.882], [12.728, 0.438, 11.95], [9.746, 10.831, 2.443], [3.446, 7.902, 4.136], [8.651, 1.322, 1.985]], "Ge": [[8.766, 11.947, 9.814], [1.924, 4.773, 11.804], [4.095, 7.411, 8.103], [9.69, 5.795, 6.01], [4.43, 7.017, 10.52], [4.278, 5.219, 6.778], [1.004, 12.651, 7.345], [5.767, 7.347, 4.976], [2.576, 9.501, 5.753], [12.31, 3.959, 10.899], [6.458, 8.379, 0.201], [10.351, 9.936, 7.095], [4.155, 11.422, 5.908], [8.797, 9.002, 0.948], [12.515, 1.618, 4.971], [7.642, 2.289, 4.039], [5.02, 3.998, 4.645], [3.633, 0.404, 9.076], [8.034, 5.154, 1.354], [11.027, 0.93, 8.375], [10.86, 11.435, 0.286], [5.237, 4.733, 10.703], [10.947, 6.645, 8.905], [4.738, 9.666, 3.066], [6.539, 11.175, 7.212], [8.059, 3.964, 8.937], [1.569, 4.442, 4.24], [12.861, 7.281, 5.698], [12.558, 11.127, 6.105]], "Se": [[10.429, 2.717, 9.923], [10.351, 0.406, 12.772], [10.879, 3.223, 4.471], [11.218, 12.125, 9.572], [7.839, 12.336, 2.486], [7.211, 4.716, 3.967], [13.223, 11.623, 13.125], [7.785, 0.475, 8.417], [8.627, 6.476, 8.288], [10.389, 8.108, 5.27], [5.19, 3.659, 8.477], [4.796, 11.356, 9.048], [11.594, 12.754, 4.474], [4.904, 0.561, 1.071], [11.266, 6.065, 11.191], [0.566, 9.831, 4.467], [13.11, 1.699, 7.388], [3.087, 0.352, 6.513], [7.514, 4.656, 11.268], [5.967, 8.5, 7.175], [13.065, 5.84, 3.555], [6.365, 8.339, 11.011], [11.815, 5.164, 7.276], [3.523, 4.553, 2.883], [5.469, 1.621, 4.699], [3.918, 3.61, 12.324], [9.681, 6.914, 1.64], [2.376, 7.137, 11.702], [1.501, 12.378, 9.626], [3.99, 11.836, 3.551], [2.0, 8.41, 7.834], [6.947, 9.22, 3.817], [1.231, 2.096, 3.803], [1.962, 4.636, 6.57], [1.117, 3.92, 9.692], [10.141, 9.565, 12.229], [0.725, 1.738, 0.341], [4.579, 9.748, 0.71], [5.889, 6.276, 1.022], [11.81, 8.811, 8.761], [8.306, 9.854, 8.9]]}}, "run_times": ["a learned potential's quench at 0.5 K/ps in LAMMPS, 4 melts to a run, 4 runs (400 atoms): 4,749 to 5,277 s each on 4 vCPUs (Intel Xeon).", "a learned potential's quench of 6 small cells in LAMMPS (82 atoms): 256 s on 4 vCPUs (AMD EPYC).", "r²SCAN-D3 relaxation, 6 runs (77 to 83 atoms): 59 to 504 s each on 16 vCPUs (AMD EPYC, Intel Xeon).", "r²SCAN-D3 single point, 6 runs (77 to 83 atoms): 10 to 25 s each on 16 vCPUs (AMD EPYC, Intel Xeon).", "HSE06 single point, 6 runs (77 to 83 atoms): 29 to 58 s each on 16 vCPUs (AMD EPYC, Intel Xeon)."]}